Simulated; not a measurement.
{"material": "Cmcm DyCl₃(001) on C2/m AlNbO₄(001)", "family": "junctions of semiconductors and insulators", "design": {"substrate": "AlNbO4", "film": "DyCl3", "fit": 1}, "method": "One abrupt interface between two stoichiometric slabs in vacuum, at 0 K, with the film strained to the substrate. Indices are on the axes of each space group's standard setting. Each crystal was relaxed beforehand in r²SCAN+rVV10 in VASP. The learned potential PET-MAD ranked its faces and endings, and with D3 chose the arrangement, and but for magnetic metals and some other magnets set the film's thinning and inner displacements and each slab's far face, which DFT holds as they are. r²SCAN+rVV10 in our DFT code (PAW, 480 eV, dipole correction) relaxed up to 6 Å on each side of the interface, and the same atoms of each slab alone, for up to three pairs of endings. The values are those of the pair with the highest work of separation less the cost of its two cuts, which is the potential's less what the bare slabs gain in DFT. Band edges are those of the unstrained bulk crystals in HSE06, plus any spin–orbit shift from r²SCAN in VASP, lined up by the atoms' potentials in each slab's middle, and followed to the interface along any field there.", "check_against_measurements": {"summary": "The valence offsets were compared with published measurements on 103 pairs, whatever face was measured, and the conduction offsets on 40, many of them derived from measured gaps. They were 0.91 and 0.93 eV off (root mean square). Half of the valence offsets were within 0.38 eV, but 19 missed by over 1 eV, and the worst by 3.9 eV. Sorted afterwards, those with a face that is said to be made neutral by a partly filled plane, or with a warning of a field, did no better than predicting no change, and those with a gap of over 6 eV were about 1.2 eV off. The work and the dipole are unchecked. About a fifth of the library was added after this comparison: most of its magnets, ordered alloys and semimetals, every crystal of over 24 atoms, and those with Pr, Nd or a noble gas.", "properties": {"valence offset": {"bar": "missed, with a mean error in a change of 0.92 eV, against a bar of 0.35 and 1.76 for predicting no change", "least_change_taken_as_resolved": "0.95 eV"}, "conduction offset": {"bar": "missed, with a mean error in a change of 0.70 eV, against a bar of 0.35 and 1.42 for predicting no change", "least_change_taken_as_resolved": "0.95 eV"}}}, "known_limit": "Where our DFT code holds a lanthanide's 4f shell in the core, it uses pslibrary's PAW files with an added f projector. That projector was set by agreement with VASP, so a repeat in VASP isn't wholly independent. Our DFT code often warns that a k-mesh, which is shifted off Γ, lacks the crystal's symmetry. For 107 bulk crystals with that warning, the HSE06 gaps were within 0.1 eV of VASP's. Its effect on the slabs is untested.", "warnings": ["The 4f electrons of Dy are held in the core, as for a trivalent atom, by pslibrary's PAW files with an added f projector that was set by agreement with VASP.", "Nothing tests how far the two crystals would react in time, or whether this interface could be grown. Other faces, endings or oxygen contents can give very different values."], "substrate": {"formula": "AlNbO4", "space_group": "C2/m", "lattice_lengths_A": [12.107, 3.755, 6.469], "face": "(001)", "cells_in_the_ending": 1, "outer_planes_before_relaxing": "AlO₂, NbO at 0.5 Å, O at 2.1 Å, O at 2.4 Å", "on_the_relaxed_bare_face": "each element's outermost atom lies at a depth of 0.0 Å for O, 0.4 Å for Al and 0.6 Å for Nb", "hse06_gap_eV": 5.12, "r2scan_rvv10_gap_without_spin_orbit_coupling_eV": 4.04, "spin_orbit_coupling_included": true, "bare_ionisation_energy_eV": 8.36, "bare_electron_affinity_eV": 3.25}, "film": {"formula": "DyCl3", "space_group": "Cmcm", "lattice_lengths_A": [3.777, 11.799, 8.463], "face": "(001)", "cells_in_the_ending": 1, "outer_planes_before_relaxing": "Cl, DyCl at 1.6 Å", "on_the_relaxed_bare_face": "each element's outermost atom lies at a depth of 0.0 Å for Cl and 1.7 Å for Dy", "note": "The lattice lengths are the unstrained crystal's, and the bare levels the strained film's.", "hse06_gap_eV": 4.78, "r2scan_rvv10_gap_without_spin_orbit_coupling_eV": 3.98, "spin_orbit_coupling_included": true, "bare_ionisation_energy_eV": 8.61, "bare_electron_affinity_eV": 3.83}, "fit": "1 cell of DyCl₃(001) on 1 of AlNbO₄(001), with [100] along [010], in 22.7 Å² and 56 atoms; the film is strained by +2.6% and −0.6% in the plane and +0.1% along its normal", "values": {"valence_offset_eV": -0.89, "conduction_offset_eV": -1.22, "work_of_separation_J_per_m2": 0.27, "shortest_distance_across_A": 2.82, "interface_dipole_eV": -0.65, "alignment": "staggered (type II), with the lower conduction edge in DyCl₃ and the higher valence edge in AlNbO₄"}, "standard_errors": {}, "definitions": {"valence_offset_eV": "The film's valence edge less the substrate's.", "conduction_offset_eV": "The film's conduction edge less the substrate's.", "work_of_separation_J_per_m2": "The energy to part the interface into two relaxed slabs, with the film still strained.", "shortest_distance_across_A": "The shortest distance between an atom of the substrate and one of the film.", "interface_dipole_eV": "How far joining raises the film's levels against the substrate's, from where a common vacuum level puts them."}, "search": ["the learned potential PET-MAD, with D3's dispersion, relaxed 32 placings, and has a work of separation of 0.24 J/m² for this one", "AlNbO₄ ends, before relaxing and in one cell of its face, in AlO₂, NbO at 0.5 Å, O at 2.1 Å, O at 2.4 Å", "DyCl₃ ends, before relaxing and in one cell of its face, in Cl, DyCl at 1.6 Å", "the potential has no spin, and was given Y in place of Dy"], "other_endings": [], "bonding": "shortest distance across 2.82 Å (Cl–Al, the film's atom first); contacts within 1.17 times their covalent radii and 0.7 Å of both atoms' shortest: none", "structure": {"cell_A": [[3.755, 0.0, 0.0], [-1.877, 6.054, 0.0], [0.0, 0.0, 53.76]], "symbols": "O O Al O Nb O O Nb O Al O O O O Al O Nb O O Nb O Al O O O O Al O Nb O O Nb O Al O O Cl Dy Cl Cl Cl Dy Cl Cl Cl Dy Cl Cl Cl Dy Cl Cl Cl Dy Cl Cl", "substrate_atoms": 36, "positions_from_the_learned_potential_A": [[1.88, 2.04, 7.15], [0.0, 4.27, 7.28], [1.88, 3.84, 7.53], [1.88, 5.83, 7.4], [1.88, 0.3, 7.79], [1.88, 3.74, 9.32], [1.88, 0.44, 9.58], [1.87, 3.88, 11.1], [-0.0, 4.41, 11.3], [1.88, 0.29, 11.43], [1.88, 6.0, 11.66], [1.88, 2.11, 11.69], [1.88, 4.05, 13.38], [1.88, 0.17, 13.41], [1.88, 5.88, 13.62], [-0.0, 1.76, 13.79], [1.88, 2.28, 14.0], [1.88, 5.72, 15.45], [1.88, 2.42, 15.79], [1.88, 5.86, 17.24], [1.88, 0.33, 17.44], [1.88, 2.27, 17.61], [0.0, 1.92, 17.82], [1.88, 4.1, 17.85], [1.88, 6.03, 19.54], [1.88, 2.15, 19.58], [0.0, 1.8, 19.8], [0.0, 3.74, 19.94], [1.88, 4.27, 20.15], [-0.0, 1.64, 21.64], [1.88, 4.42, 21.94], [-0.0, 1.8, 23.42], [1.88, 2.31, 23.81], [1.88, 4.31, 23.75], [0.0, 3.88, 23.92], [0.0, 0.07, 24.1], [1.89, 4.33, 46.61], [0.01, 5.3, 44.94], [0.01, 1.16, 45.07], [1.89, 4.01, 43.4], [1.89, 0.42, 42.28], [1.89, 5.15, 40.71], [0.01, 3.29, 40.71], [1.89, 0.41, 39.16], [1.89, 4.03, 38.03], [0.01, 5.34, 36.48], [0.01, 1.15, 36.48], [1.89, 4.03, 34.93], [1.89, 0.41, 33.79], [1.89, 5.15, 32.24], [0.01, 3.29, 32.24], [1.89, 0.39, 30.64], [1.89, 3.96, 29.58], [0.01, 5.2, 28.01], [0.01, 1.02, 27.75], [1.89, 4.02, 26.47]], "relaxed_positions_A": [[1.88, 2.04, 7.15], [0.0, 4.27, 7.28], [1.88, 3.84, 7.53], [1.88, 5.83, 7.4], [1.88, 0.3, 7.79], [1.88, 3.74, 9.32], [1.88, 0.44, 9.58], [1.87, 3.88, 11.1], [-0.0, 4.41, 11.3], [1.88, 0.29, 11.43], [1.88, 6.0, 11.66], [1.88, 2.11, 11.69], [1.88, 4.05, 13.38], [1.88, 0.17, 13.41], [1.88, 5.88, 13.62], [0.0, 1.76, 13.79], [1.88, 2.28, 14.0], [1.88, 5.72, 15.45], [1.88, 2.42, 15.79], [1.88, 5.86, 17.24], [1.88, 0.33, 17.44], [1.88, 2.27, 17.61], [0.0, 1.92, 17.82], [1.88, 4.1, 17.85], [1.88, 6.03, 19.54], [1.88, 2.15, 19.58], [0.0, 1.8, 19.8], [-0.0, 3.74, 19.94], [1.88, 4.26, 20.14], [0.0, 1.66, 21.64], [1.88, 4.41, 21.92], [0.0, 1.8, 23.43], [1.88, 2.32, 23.81], [1.88, 4.31, 23.73], [0.0, 3.88, 23.93], [0.0, 0.07, 24.1], [1.88, 4.3, 46.63], [0.01, 5.27, 44.95], [0.01, 1.13, 45.08], [1.88, 3.98, 43.42], [1.89, 0.39, 42.29], [1.89, 5.12, 40.73], [0.01, 3.26, 40.73], [1.89, 0.38, 39.18], [1.89, 4.0, 38.04], [0.01, 5.31, 36.49], [0.01, 1.12, 36.49], [1.89, 4.0, 34.94], [1.89, 0.38, 33.8], [1.89, 5.12, 32.25], [0.01, 3.26, 32.25], [1.89, 0.37, 30.66], [1.89, 3.94, 29.64], [0.01, 5.18, 28.06], [0.01, 1.0, 27.79], [1.88, 4.0, 26.53]], "largest_force_eV_per_A": 0.072}, "run_times": ["structure search with the learned potential PET-MAD and D3 (56 atoms): 213 s on 16 vCPUs (AMD EPYC).", "r²SCAN+rVV10 potentials and edges of a bulk crystal in our DFT code, 2 runs (8 to 12 atoms): 6 to 7 s each on 16 vCPUs (AMD EPYC).", "HSE06 band edges of a bulk crystal in our DFT code (12 atoms): 10 s on 16 vCPUs (AMD EPYC).", "HSE06 band edges of a bulk crystal in our DFT code (8 atoms): 21 s on 16 vCPUs (AMD EPYC).", "r²SCAN+rVV10 relaxation of a slab in our DFT code, 3 runs (20 to 56 atoms): 30 to 86 s each on 16 vCPUs (AMD EPYC).", "r²SCAN+rVV10 single point of a slab in our DFT code, 3 runs (20 to 56 atoms): 17 to 28 s each on 16 vCPUs (AMD EPYC, Intel Xeon)."]}